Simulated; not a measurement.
{"property": "nucleation of a metal on a surface: a small cluster, flat against heaped", "metal": "Ir", "atoms": 6, "substrate": "bare α-MoO₃(010)", "series": ["Ir clusters on bare α-MoO₃(010), by the number of atoms", "Clusters of 6 atoms on bare α-MoO₃(010), by the metal", "Clusters of 6 Ir atoms, by the substrate"], "slab": "The slab was cut from the bulk crystal, with one double layer of octahedra, of which the lower Mo and two in three of their O are held. Its cell has 72 atoms. The face's indices are those of the setting Pbnm. The slab is one sheet. A metal can give electrons to this oxide's low empty band. Its energies would then depend more on the cell, the k-mesh and any self-trapping, which weren't tested here.", "method": "Plane-wave PAW DFT, with a dipole correction, a 2×2 k-mesh shifted off Γ and 0.03 eV of Gaussian smearing, from which the energies are extrapolated to none. r²SCAN+rVV10 (cutoff 570 eV) chose the structures. PBEsol (510 eV) and rev-vdW-DF2 (510 eV) relaxed those again wherever they give a value, with no wider search. All are on r²SCAN+rVV10's lattice. HSE06+D3(BJ) (510 eV) gives single points on r²SCAN+rVV10's structures. In the DFT code each final energy had a search for lower electronic states with collinear spins, which doesn't try every magnetic order. There is no spin–orbit, zero-point or thermal term, and no vibrations were calculated. The free atom is in each method's lowest state, which needn't be the real atom's.", "search": "The learned potentials PET-MAD-S v1.6.0 and PET-OMat-S v1.0.0 (with D3) and a third one relaxed 550 random, grown and altered starts, and any that split or came within 4.3 Å of its periodic image was dropped. r²SCAN+rVV10 at 450 eV on a 1×1 k-mesh shifted off Γ began to relax 26 of their low structures, and went on with 8, of which 4 had the full settings. A potential also chose some of the relaxations' steps, but every structure here ends on DFT's own forces (at most 0.06 eV/Å, or 0.08 in the other relaxed methods).", "definitions": "A cluster is heaped if an atom sits on top of others, or stands over 1.2 Å above one and clearly further from the slab, so an upright one counts. Any other is called flat, and can be tilted, puckered or even three-dimensional. Either may be a saddle. One under which a bond of the slab has parted counts apart, as reacted. Reactions, alloying and defects weren't searched for. But for their difference, the energies are of the lower of flat and heaped, and a positive binding is a gain.", "known_errors": "This method missed our own marks against measurements. In r²SCAN+rVV10, dimers' binding on metals had a median error of 47% (0.09 eV; always guessing the measured median gives 34%), too strong in 6 of 14, with the right sign in 10 of 11 changes over 0.1 eV. Lone atoms' binding, nearly all on metals, had a median error of 26% (0.53 eV; always guessing the measured median gives 15%), too strong in 21 of 26, with the right sign in 48 of 62 changes over 0.1 eV. Whether the flat cluster of six is the lower gave the observed wetting in 50 of 59 pairs, and wrongly said 'wets' in 9 and 'does not wet' in 0, while guessing that metals alone are wetted gets 50. No nitride, silica or passivated face was among these. A search of twice the effort from another seed, on 25 random pairs of this sort, ended over 0.1 eV lower for 8 of 129 structures and as much higher for 1 (by at most 1.2 eV, or 11% of that one's binding against free atoms). It found 6 forms that the first hadn't, and missed 3. With a denser mesh (and a metal one layer thicker) or a wider sheet, the binding per atom of 12 clusters of four against free atoms moved by at most 0.09 eV (2%). Heaped less flat moved by at most 0.11 eV (10% of its mean size), but for one case whose new search missed the lowest heap, by 2.0 eV.", "doubts": ["Some of these results are doubtful; see the notes after them."], "note": "Its flat form's atoms differ in height by 1.0 Å, so that form isn't a level layer.", "energies_eV": {"heaped less flat, for the whole cluster (positive if flat is lower)": {"r²SCAN+rVV10": -0.09, "PBEsol": -0.01, "rev-vdW-DF2": -0.3, "HSE06+D3(BJ)": 0.1}, "binding per atom, against lone adatoms": {"r²SCAN+rVV10": 0.75, "PBEsol": 0.8, "rev-vdW-DF2": 0.8, "HSE06+D3(BJ)": 0.54}, "binding of the last atom, against a lone adatom": {"r²SCAN+rVV10": 0.78, "PBEsol": 0.85, "rev-vdW-DF2": 1.04}, "energy per atom over the bulk metal": {"r²SCAN+rVV10": 2.53, "PBEsol": 2.49, "rev-vdW-DF2": 2.36}, "binding per atom, against free atoms": {"r²SCAN+rVV10": 5.05, "PBEsol": 5.89, "rev-vdW-DF2": 5.35, "HSE06+D3(BJ)": 4.42}, "binding against two clusters, of 4 and 2 atoms": {"r²SCAN+rVV10": 1.9, "PBEsol": 1.39, "rev-vdW-DF2": 1.79, "HSE06+D3(BJ)": 1.86}, "binding against two clusters, of 3 and 3 atoms": {"r²SCAN+rVV10": 1.93, "PBEsol": 1.72, "rev-vdW-DF2": 1.98}}, "agreement_on_the_sign": {"heaped less flat, for the whole cluster (positive if flat is lower)": "the methods disagree", "binding per atom, against lone adatoms": "all 4 methods agree"}, "reacted_over_the_lowest_intact_in_r²SCAN+rVV10_eV": -0.02, "structures_in_r²SCAN+rVV10": {"surface_cell_ang": [[11.04, 0.0], [0.0, 11.71]], "flat": {"shape": "planar", "raised_atoms": 0, "distances_between_neighbours_ang": [2.3, 2.36, 2.41, 2.48, 2.52, 2.53, 2.55, 2.62], "each_atom's_nearest_in_the_slab_ang": ["O 1.89", "O 1.91", "O 2.05", "O 2.01", "O 1.91, O 1.99", "O 2.02, O 2.07"], "heights_over_the_clean_slab's_highest_atom_but_H_ang": [1.26, 0.77, 0.72, 0.7, 0.29, 0.26], "largest_move_of_a_slab_atom_but_H_ang": 1.25, "bader_charge_e": 1.89, "atoms'_Hirshfeld_moments_muB": [-0.2, 0.4, 0.4, 0.0, -0.1, 0.1], "moment_of_the_cell_muB": 0.0, "highest_filled_and_lowest_empty_level_on_the_mesh_from_the_vacuum_eV": [-5.72, -5.41], "binding_within_the_cluster_lifted_off_and_frozen_eV": 21.46, "binding_of_that_frozen_cluster_to_the_slab_eV": 8.73, "distance_to_its_periodic_image_ang": 6.5, "atoms_from_its_middle_ang": ["Ir -2.14 1.07 0.59", "Ir -2.45 -1.22 0.11", "Ir -0.19 -1.65 0.05", "Ir 0.19 0.80 0.03", "Ir 2.47 1.80 -0.38", "Ir 2.13 -0.79 -0.41"], "nearest_slab_atoms_ang": ["O -3.25 2.02 -0.61", "O 4.37 1.78 -0.58", "O -3.88 -2.23 -0.66", "O 0.70 2.71 -0.32", "O 1.43 -2.67 -0.70", "O 4.05 -1.55 -0.60", "Mo 0.58 -1.80 -2.32", "Mo 4.03 2.11 -2.39", "Mo -3.20 -1.75 -2.34", "Mo 0.51 2.12 -2.22", "O 2.23 1.88 -3.09", "O 0.46 -0.06 -2.71", "Mo 4.11 -1.67 -2.36", "O 2.37 -2.09 -3.05", "O -3.32 -0.03 -2.55", "O -1.39 -2.05 -2.80", "O 4.12 0.04 -2.74", "O -1.35 1.86 -2.74", "O 4.10 3.84 -2.49", "Mo -3.26 2.19 -2.41"]}, "heaped": {"shape": "three-dimensional", "raised_atoms": 2, "distances_between_neighbours_ang": [2.33, 2.33, 2.33, 2.42, 2.42, 2.43, 2.43, 2.46, 2.46], "each_atom's_nearest_in_the_slab_ang": ["O 1.88", "O 4.22", "O 1.91", "O 1.91", "O 1.88", "O 4.14"], "heights_over_the_clean_slab's_highest_atom_but_H_ang": [1.53, 3.7, 1.61, 1.61, 1.53, 3.61], "largest_move_of_a_slab_atom_but_H_ang": 0.18, "bader_charge_e": 1.86, "atoms'_Hirshfeld_moments_muB": [0.0, 0.6, -0.2, -0.2, 0.0, 0.5], "moment_of_the_cell_muB": 2.0, "highest_filled_and_lowest_empty_level_on_the_mesh_from_the_vacuum_eV": [-4.71, -4.6], "binding_within_the_cluster_lifted_off_and_frozen_eV": 23.95, "binding_of_that_frozen_cluster_to_the_slab_eV": 6.33, "distance_to_its_periodic_image_ang": 8.6, "atoms_from_its_middle_ang": ["Ir -1.23 1.14 -0.74", "Ir 0.00 -1.12 1.43", "Ir 1.23 -1.18 -0.65", "Ir -1.23 -1.18 -0.65", "Ir 1.23 1.14 -0.74", "Ir 0.00 1.21 1.35"], "nearest_slab_atoms_ang": ["O -1.90 2.06 -2.23", "O 1.90 2.06 -2.23", "O 1.88 -2.02 -2.24", "O -1.88 -2.02 -2.24"]}, "reacted": {"shape": "three-dimensional", "distances_between_neighbours_ang": [2.34, 2.42, 2.42, 2.52, 2.52, 2.52, 2.55, 2.69, 2.78], "each_atom's_nearest_in_the_slab_ang": ["O 2.00", "O 1.92", "O 2.00", "O 2.03, O 2.06, O 2.10", "O 1.90, O 1.94, O 2.06", "O 1.94"], "heights_over_the_clean_slab's_highest_atom_but_H_ang": [0.71, 1.09, 0.36, 0.16, 0.04, 0.83], "slab_bonds_parted": {"Mo–O": 1}, "largest_move_of_a_slab_atom_but_H_ang": 2.19, "bader_charge_e": 2.55, "atoms'_Hirshfeld_moments_muB": [0.0, 0.3, 0.0, 0.0, -0.5, 0.0], "moment_of_the_cell_muB": 0.0, "highest_filled_and_lowest_empty_level_on_the_mesh_from_the_vacuum_eV": [-5.91, -5.74], "distance_to_its_periodic_image_ang": 6.3, "atoms_from_its_middle_ang": ["Ir -0.05 -1.50 0.18", "Ir -2.35 -1.47 0.56", "Ir -1.44 0.77 -0.17", "Ir 2.44 -1.31 -0.37", "Ir 0.37 2.85 -0.49", "Ir 1.03 0.66 0.30"], "nearest_slab_atoms_ang": ["O 1.04 2.37 1.22", "O -3.40 -2.69 -0.48", "O 0.20 3.10 -2.41", "O 1.25 -2.95 -0.29", "O -3.41 1.05 -0.36", "O 4.14 -2.45 -0.53", "O 0.30 4.90 -0.57", "O 3.55 0.45 -0.67", "Mo 0.28 1.11 -2.27", "Mo 0.45 -2.48 -2.08", "Mo -3.25 0.94 -2.16", "Mo 3.99 -2.51 -2.30", "O -1.52 1.14 -2.96", "O 2.20 -2.83 -2.87", "O 4.11 -0.83 -2.78", "O 0.30 -0.76 -2.69", "Mo 0.32 5.33 -2.28", "O -3.33 -0.81 -2.40", "Mo -3.32 -2.98 -2.25", "O -1.44 -2.82 -2.57", "O 2.15 1.13 -2.83"]}}, "states_in_HSE06+D3(BJ)": {"flat": {"moment_of_the_cell_muB": 0.0, "highest_filled_and_lowest_empty_level_on_the_mesh_from_the_vacuum_eV": [-5.92, -5.13]}, "heaped": {"moment_of_the_cell_muB": 2.0, "highest_filled_and_lowest_empty_level_on_the_mesh_from_the_vacuum_eV": [-4.69, -4.41]}, "clean slab": {"band_edges_from_the_vacuum_on_a_2x2_mesh_through_Gamma_eV": [-9.62, -6.35]}, "D3's_part_of_heaped_less_flat_which_can_jump_with_coordination_eV": 1.08}, "lone_adatom": {"binding_against_the_free_atom_eV": {"r²SCAN+rVV10": 4.3, "PBEsol": 5.09, "rev-vdW-DF2": 4.54, "HSE06+D3(BJ)": 3.88}, "in_r²SCAN+rVV10": {"each_atom's_nearest_in_the_slab_ang": ["O 1.91, O 1.91"], "heights_over_the_clean_slab's_highest_atom_but_H_ang": [0.17], "largest_move_of_a_slab_atom_but_H_ang": 0.28, "bader_charge_e": 0.61, "atoms'_Hirshfeld_moments_muB": [0.7], "moment_of_the_cell_muB": 1.0, "highest_filled_and_lowest_empty_level_on_the_mesh_from_the_vacuum_eV": [-7.14, -6.15]}}, "free_atom's_unpaired_electrons": {"r²SCAN+rVV10": 3.0, "PBEsol": 3.0, "rev-vdW-DF2": 3.0, "HSE06+D3(BJ)": 3.0}, "bulk_metal_cohesive_energy_eV": {"r²SCAN+rVV10": 7.58, "PBEsol": 8.38, "rev-vdW-DF2": 7.71}, "clean_slab_in_r²SCAN+rVV10": {"band_edges_from_the_vacuum_on_a_2x2_mesh_through_Gamma_eV": [-8.91, -6.58]}, "other_runs": "Those of the lone adatom, the clean slab and the other references are in this pair's record of two atoms, and each smaller cluster's in its own.", "notes_on_the_results": {"doubts": ["The lowest clusters of 2, 3 and 4 lie at another depth than this size's, by over 1.5 Å. So a binding that counts from such a one includes a change of place, and can be large and of either sign.", "With 4 Ir a reacted structure lies lower in r²SCAN+rVV10, so the intact ones that the energies use are only metastable.", "The program questioned the state or energy of the lone adatom in HSE06+D3(BJ) (dispersion_reference_change), the flat cluster in HSE06+D3(BJ) (dispersion_reference_change), the heaped cluster in HSE06+D3(BJ) (dispersion_reference_change, gap_may_close) and the clean slab in HSE06+D3(BJ) (dispersion_reference_change)."]}, "run_times": ["relaxations with a learned potential, and not DFT, 5 runs (78 atoms): 1 to 16 s each on one shared H100.", "search for a cluster's structures on the learned potential PET-MAD-S v1.6.0 (78 atoms): 792 s on 8 vCPUs (AMD EPYC).", "search for a cluster's structures on the learned potential PET-OMat-S v1.0.0 (78 atoms): 600 s on 8 vCPUs (Intel Xeon).", "r²SCAN+rVV10 points of a first look at a cluster, in the DFT code, 12 runs (78 atoms): 175 to 637 s each on 8 vCPUs (AMD EPYC, AMD EPYC 9755, Intel Xeon).", "r²SCAN+rVV10 points of a first look at a cluster (first steps chosen on PET-MAD-S v1.6.0, corrected to them), in the DFT code, 7 runs (78 atoms): 312 to 603 s each on 8 vCPUs (AMD EPYC, Intel Xeon).", "r²SCAN+rVV10 points of a first look at a cluster (first steps chosen on PET-OMat-S v1.0.0, corrected to them), in the DFT code, 7 runs (78 atoms): 215 to 540 s each on 8 vCPUs (AMD EPYC, AMD EPYC 9755, Intel Xeon).", "r²SCAN+rVV10 points that relax a cluster, in the DFT code, 2 runs (78 atoms): 282 to 1,331 s each on 8 vCPUs (AMD EPYC 9755, Intel Xeon).", "r²SCAN+rVV10 points that relax a cluster (first steps chosen on PET-MAD-S v1.6.0, corrected to them), in the DFT code, 3 runs (78 atoms): 614 to 2,502 s each on 8 vCPUs (Intel Xeon).", "r²SCAN+rVV10 points that relax a cluster (first steps chosen on PET-OMat-S v1.0.0, corrected to them), in the DFT code, 3 runs (78 atoms): 1,160 to 2,060 s each on 8 vCPUs (AMD EPYC 9755, Intel Xeon).", "r²SCAN+rVV10 points that relax a cluster, with the search for lower states (first steps chosen on PET-MAD-S v1.6.0, corrected to them), in the DFT code, 2 runs (78 atoms): 749 to 1,993 s each on 16 vCPUs (AMD EPYC, Intel Xeon).", "r²SCAN+rVV10 points that relax a cluster, with the search for lower states, in the DFT code, 2 runs (78 atoms): 569 to 1,707 s each on 16 vCPUs (AMD EPYC, Intel Xeon).", "PBEsol points that relax a cluster, with the search for lower states (first steps chosen on PET-MAD-S v1.6.0, corrected to them), in the DFT code (78 atoms): 919 s on 16 vCPUs (Intel Xeon).", "rev-vdW-DF2 points that relax a cluster, with the search for lower states (first steps chosen on PET-MAD-S v1.6.0, corrected to them), in the DFT code (78 atoms): 641 s on 16 vCPUs (Intel Xeon 6975P-C).", "HSE06+D3(BJ) single point of a cluster on its slab, with the search for lower states, in the DFT code, 2 runs (78 atoms): 3,449 to 5,029 s each on 32 vCPUs (AMD EPYC, Intel Xeon).", "r²SCAN+rVV10 single points of a cluster lifted off its slab, with the search for lower states, in the DFT code, 2 runs (6 atoms): 818 to 1,179 s each on 8 vCPUs (Intel Xeon).", "PBEsol points that relax a cluster, with the search for lower states, in the DFT code (78 atoms): 485 s on 16 vCPUs (Intel Xeon).", "rev-vdW-DF2 points that relax a cluster, with the search for lower states, in the DFT code (78 atoms): 571 s on 16 vCPUs (Intel Xeon 6975P-C)."]}